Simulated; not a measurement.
{"material": "Fm-3m Ir(111) on F-43m AlAs(111)A", "family": "metals on semiconductors and insulators", "design": {"substrate": "AlAs", "film": "Ir", "fit": 1}, "method": "One abrupt interface between two stoichiometric slabs in vacuum, at 0 K, with the film strained to the substrate. Indices are on the axes of each space group's standard setting. Each crystal was relaxed beforehand in r²SCAN+rVV10 in VASP. The learned potential PET-MAD ranked its faces and endings, and with D3 chose the arrangement, and but for magnetic metals and some other magnets set the film's thinning and inner displacements and each slab's far face, which DFT holds as they are. r²SCAN+rVV10 in our DFT code (PAW, 480 eV, dipole correction) relaxed up to 6 Å on each side of the interface, and the same atoms of each slab alone, for up to three pairs of endings. The values are those of the pair with the highest work of separation less the cost of its two cuts, which is the potential's less what the bare slabs gain in DFT. Band edges are those of the unstrained bulk crystals in HSE06, plus any spin–orbit shift from r²SCAN in VASP, lined up by the atoms' potentials in each slab's middle, and followed to the interface along any field there.", "check_against_measurements": {"summary": "The barriers were compared with published measurements on 249 pairs, whatever face was measured and with a pair's two barriers related by its measured gap, and were 0.45 eV off for electrons and 0.53 for holes (root mean square), with the largest misses on wide gaps. Their differences between two substrates under one metal beat predicting none, though for electrons only narrowly without the gaps of over 5 eV, but those between two metals on one substrate didn't: they were 0.44 eV off against 0.38, though 70% of those measured at 0.2 eV or more had the right sign. The works were compared with those of 62 pairs, mostly from liquid drops on ceramics or glass and then raised by 28% (the median by which the solid metals' calculated surface energies exceed their liquids' measured surface tensions), and were 0.76 J/m² too high on average, most of all on nitrides, SiC and diamond, and their differences were worse than predicting none (1.04 against 0.54 J/m²). The dipole is unchecked. Where two metals' barriers were calculated to differ by 0.65 eV or more, the measured difference was typically a third of that, so a ranking of metals is the calculation's, and may not hold in real contacts. The 25 electron barriers that were calculated at 0.6 eV or less, with 1.5 eV or more for holes, were 0.5 eV too low on average. About a fifth of the library was added after this comparison: most of its magnets, ordered alloys and semimetals, every crystal of over 24 atoms, and those with Pr, Nd or a noble gas. Eleven electron barriers with those metals, seven of them Cr's, were then 0.77 eV off, or 0.43 without Cr on BN, which was 2.2 eV too low. Three more were stopped unfinished.", "properties": {"electron barrier": {"bar": "missed, with an error in a change of substrate of 0.63 eV, against a bar of 0.40 and 1.31 for predicting no change", "least_change_taken_as_resolved": "0.65 eV"}, "hole barrier": {"bar": "missed, with an error in a change of substrate of 0.80 eV, against a bar of 0.40 and 1.71 for predicting no change", "least_change_taken_as_resolved": "0.8 eV"}}, "failed": {"a barrier's change between two metals on one substrate": "an error of 0.44 eV, against a bar of 0.40 and 0.38 for predicting no change", "work of separation": "an error in a change of 1.04 J/m², against a bar of 0.45 and 0.54 for predicting no change"}}, "known_limit": "Against measurements of liquid metals on crystals with a gap, this method's works of separation did worse than predicting no change. They are those of ideal, clean faces, and can be many times the measured ones, above all on diamond, SiC and nitrides. Our DFT code often warns that a k-mesh, which is shifted off Γ, lacks the crystal's symmetry. For 107 bulk crystals with that warning, the HSE06 gaps were within 0.1 eV of VASP's. Its effect on the slabs is untested.", "warnings": ["Nothing tests how far the two crystals would react in time, or whether this interface could be grown. Other faces, endings or oxygen contents can give very different values."], "caution": "Some of these results are doubtful; see the notes after them.", "substrate": {"formula": "AlAs", "space_group": "F-43m", "lattice_lengths_A": [5.667, 5.667, 5.667], "face": "(111)A", "cells_in_the_ending": 4, "outer_planes_before_relaxing": "As, Al₄ at 2.5 Å", "on_the_relaxed_bare_face": "each element's outermost atom lies at a depth of 0.0 Å for As and 1.6 Å for Al", "hse06_gap_eV": 1.98, "r2scan_rvv10_gap_without_spin_orbit_coupling_eV": 1.76, "spin_orbit_coupling_included": true, "bare_ionisation_energy_eV": 6.04, "bare_electron_affinity_eV": 4.06}, "film": {"formula": "Ir", "space_group": "Fm-3m", "lattice_lengths_A": [3.833, 3.833, 3.833], "face": "(111)", "cells_in_the_ending": 1, "outer_planes_before_relaxing": "Ir, Ir at 2.2 Å", "note": "The lattice lengths are the unstrained crystal's, and the bare levels the strained film's.", "bare_work_function_eV": 5.64}, "fit": "9 cells of Ir(111) on 4 of AlAs(111)A, with [1-10] along [10-1], in 55.6 Å² and 110 atoms; the film is strained by −1.4% and −1.4% in the plane and +0.9% along its normal", "values": {"electron_barrier_eV": 1.32, "hole_barrier_eV": 0.66, "work_of_separation_J_per_m2": 2.36, "shortest_distance_across_A": 2.35, "interface_dipole_eV": 0.26}, "standard_errors": {"work_of_separation_J_per_m2": 0.1, "electron_barrier_eV": 0.31, "hole_barrier_eV": 0.31, "interface_dipole_eV": 0.82, "shortest_distance_across_A": 0.03}, "definitions": {"electron_barrier_eV": "The substrate's conduction edge less the Fermi level.", "hole_barrier_eV": "The Fermi level less the substrate's valence edge.", "work_of_separation_J_per_m2": "The energy to part the interface into two relaxed slabs, with the film still strained.", "shortest_distance_across_A": "The shortest distance between an atom of the substrate and one of the film.", "interface_dipole_eV": "How far joining raises the film's levels against the substrate's, from where a common vacuum level puts them.", "standard_errors": "Rough allowances for tied endings, a field in a slab, charge in r²SCAN's bands or a semimetal's gap on the k-mesh. They aren't statistical, and leave out the method's own error."}, "search": ["the learned potential PET-MAD, with D3's dispersion, relaxed 32 placings of 2 pairs of endings, and has a work of separation of 2.31 J/m² for this one", "AlAs(111)A is made neutral by a partly filled outer plane, and ends, before relaxing and in 4 cells of its face, in As, Al₄ at 2.5 Å"], "other_endings": ["in the same DFT with AlAs ending in Al₃, As₄ at 0.8 Å, which ranks 0.03 J/m² behind: electron barrier 0.70 eV, hole barrier 1.28 eV, dipole +1.91 eV and work of separation 2.17 J/m², with a bare ionisation energy of 5.02 eV for AlAs and Ir–Al nearest across (its joined cell's furthest atom, of As, moved 0.68 Å)", "another pair of endings ties with the first, in this ranking or in the potential's alone, so its values could have come first"], "bonding": "shortest distance across 2.35 Å (Ir–As, the film's atom first); contacts within 1.17 times their covalent radii and 0.7 Å of both atoms' shortest: Ir–As 5.4 per nm² at 2.35 Å, Ir–Al 9.0 per nm² at 2.48–2.69 Å", "structure": {"cell_A": [[8.015, 0.0, 0.0], [4.007, 6.941, 0.0], [0.0, 0.0, 48.0]], "symbols": "As As As Al Al Al Al As As As As Al Al Al Al As As As As Al Al Al Al As As As As Al Al Al Al As As As As Al Al Al Al As As As As Al Al Al Al As As As As Al Al Al Al As Ir Ir Ir Ir Ir Ir Ir Ir Ir Ir Ir Ir Ir Ir Ir Ir Ir Ir Ir Ir Ir Ir Ir Ir Ir Ir Ir Ir Ir Ir Ir Ir Ir Ir Ir Ir Ir Ir Ir Ir Ir Ir Ir Ir Ir Ir Ir Ir Ir Ir Ir Ir Ir Ir", "substrate_atoms": 56, "positions_from_the_learned_potential_A": [[4.05, 2.34, 6.74], [6.01, 5.73, 6.74], [7.97, 2.34, 6.74], [0.44, 0.26, 7.81], [2.0, 2.97, 7.81], [3.57, 0.25, 7.81], [6.01, 3.48, 7.79], [6.01, 3.47, 10.25], [8.03, 6.93, 10.22], [10.02, 3.5, 10.22], [12.0, 6.93, 10.22], [2.0, 1.16, 11.04], [4.02, 4.62, 11.04], [6.01, 1.18, 11.04], [8.0, 4.62, 11.04], [8.01, 4.63, 13.5], [6.01, 1.16, 13.5], [4.01, 4.63, 13.5], [2.0, 1.16, 13.5], [4.01, 2.31, 14.32], [6.01, 5.78, 14.32], [8.01, 2.31, 14.32], [10.02, 5.78, 14.32], [10.02, 5.78, 16.77], [8.01, 2.31, 16.77], [6.01, 5.78, 16.77], [4.01, 2.31, 16.77], [6.01, 3.47, 17.59], [4.01, 0.0, 17.59], [2.0, 3.47, 17.59], [8.01, 0.0, 17.59], [0.0, 0.0, 20.04], [2.0, 3.47, 20.04], [4.01, 0.0, 20.04], [6.01, 3.47, 20.04], [8.01, 4.63, 20.86], [6.01, 1.16, 20.86], [4.01, 4.63, 20.86], [2.0, 1.16, 20.86], [2.0, 1.16, 23.31], [4.01, 4.63, 23.31], [6.01, 1.16, 23.31], [8.01, 4.63, 23.31], [9.99, 5.77, 24.08], [8.01, 2.36, 24.18], [6.04, 5.77, 24.08], [4.01, 2.32, 24.22], [4.01, 2.38, 26.71], [6.17, 5.69, 26.49], [8.02, 2.42, 26.66], [9.89, 5.69, 26.49], [8.02, 0.02, 26.32], [2.03, 3.45, 27.83], [4.02, 0.07, 27.62], [5.99, 3.46, 27.83], [4.05, 6.25, 28.56], [4.06, 3.09, 41.26], [5.4, 3.86, 39.08], [4.06, 4.63, 36.86], [4.06, 3.1, 34.59], [5.41, 3.86, 32.37], [4.06, 4.56, 30.15], [6.74, 3.09, 41.26], [8.07, 3.86, 39.08], [6.73, 4.63, 36.86], [6.74, 3.1, 34.63], [8.07, 3.87, 32.41], [6.75, 4.62, 30.09], [9.41, 3.09, 41.26], [2.73, 3.86, 39.08], [9.4, 4.63, 36.86], [9.4, 3.1, 34.63], [2.72, 3.86, 32.36], [9.38, 4.63, 30.1], [2.73, 0.78, 41.26], [4.06, 1.55, 39.08], [2.72, 2.32, 36.86], [2.72, 0.78, 34.62], [4.06, 1.53, 32.41], [2.72, 2.31, 30.15], [5.4, 0.78, 41.26], [6.74, 1.55, 39.08], [5.4, 2.32, 36.86], [5.4, 0.78, 34.62], [6.73, 1.56, 32.42], [5.4, 2.31, 30.16], [8.07, 0.78, 41.26], [1.39, 1.55, 39.08], [8.07, 2.32, 36.86], [8.07, 0.78, 34.6], [1.4, 1.56, 32.42], [8.07, 2.32, 30.22], [5.4, 5.4, 41.26], [6.74, 6.17, 39.08], [1.39, 0.01, 36.86], [5.39, 5.39, 34.61], [6.75, 6.16, 32.44], [1.47, 0.05, 30.26], [8.07, 5.4, 41.26], [9.41, 6.17, 39.08], [4.06, 0.01, 36.86], [8.07, 5.4, 34.64], [9.39, 6.16, 32.44], [8.07, 6.93, 30.1], [10.74, 5.4, 41.26], [4.06, 6.17, 39.08], [6.73, 0.01, 36.86], [10.74, 5.39, 34.61], [4.06, 6.17, 32.4], [6.64, 0.05, 30.27]], "relaxed_positions_A": [[4.05, 2.34, 6.74], [6.01, 5.73, 6.74], [7.97, 2.34, 6.74], [0.44, 0.26, 7.81], [2.0, 2.97, 7.81], [3.57, 0.25, 7.81], [6.01, 3.48, 7.79], [6.01, 3.47, 10.25], [8.03, 6.93, 10.22], [10.02, 3.5, 10.22], [12.0, 6.93, 10.22], [2.0, 1.16, 11.04], [4.02, 4.62, 11.04], [6.01, 1.18, 11.04], [8.0, 4.62, 11.04], [8.01, 4.63, 13.5], [6.01, 1.16, 13.5], [4.01, 4.63, 13.5], [2.0, 1.16, 13.5], [4.01, 2.31, 14.32], [6.01, 5.78, 14.32], [8.01, 2.31, 14.32], [10.02, 5.78, 14.32], [10.02, 5.78, 16.77], [8.01, 2.31, 16.77], [6.01, 5.78, 16.77], [4.01, 2.31, 16.77], [6.01, 3.47, 17.59], [4.01, 0.0, 17.59], [2.0, 3.47, 17.59], [8.01, 0.0, 17.59], [0.0, 0.0, 20.04], [2.0, 3.47, 20.04], [4.01, 0.0, 20.04], [6.01, 3.47, 20.04], [8.01, 4.63, 20.86], [6.01, 1.16, 20.86], [4.01, 4.63, 20.86], [2.0, 1.16, 20.86], [2.0, 1.16, 23.31], [4.01, 4.63, 23.31], [6.01, 1.16, 23.31], [8.01, 4.63, 23.31], [9.99, 5.76, 24.09], [8.02, 2.36, 24.17], [6.04, 5.77, 24.09], [4.01, 2.32, 24.24], [4.03, 2.39, 26.74], [6.18, 5.72, 26.51], [8.04, 2.46, 26.67], [9.87, 5.71, 26.52], [8.01, 0.07, 26.29], [2.06, 3.48, 27.86], [4.03, 0.1, 27.66], [6.01, 3.49, 27.86], [4.07, 6.27, 28.53], [4.06, 3.08, 41.28], [5.39, 3.85, 39.09], [4.06, 4.62, 36.88], [4.05, 3.08, 34.63], [5.4, 3.86, 32.37], [4.06, 4.56, 30.14], [6.73, 3.08, 41.28], [8.07, 3.85, 39.09], [6.73, 4.62, 36.88], [6.72, 3.08, 34.65], [8.07, 3.86, 32.43], [6.75, 4.62, 30.13], [9.4, 3.08, 41.28], [2.72, 3.85, 39.09], [9.4, 4.62, 36.88], [9.39, 3.08, 34.66], [2.72, 3.86, 32.37], [9.39, 4.62, 30.14], [2.72, 0.76, 41.28], [4.06, 1.53, 39.09], [2.72, 2.31, 36.88], [2.71, 0.76, 34.64], [4.06, 1.53, 32.42], [2.73, 2.3, 30.17], [5.4, 0.76, 41.28], [6.73, 1.53, 39.09], [5.39, 2.31, 36.88], [5.38, 0.76, 34.64], [6.73, 1.55, 32.43], [5.41, 2.3, 30.19], [8.07, 0.76, 41.28], [1.39, 1.53, 39.09], [8.06, 2.31, 36.88], [8.06, 0.76, 34.64], [1.39, 1.55, 32.43], [8.07, 2.31, 30.23], [5.4, 5.39, 41.28], [6.73, 6.16, 39.09], [1.38, -0.01, 36.88], [5.38, 5.38, 34.64], [6.74, 6.15, 32.44], [1.46, 0.04, 30.28], [8.07, 5.39, 41.28], [9.4, 6.16, 39.09], [4.06, -0.01, 36.88], [8.06, 5.38, 34.66], [9.4, 6.14, 32.44], [8.07, 6.92, 30.14], [10.74, 5.39, 41.28], [4.06, 6.16, 39.09], [6.73, -0.01, 36.88], [10.73, 5.38, 34.64], [4.06, 6.16, 32.44], [6.66, 0.03, 30.27]], "largest_force_eV_per_A": 0.063}, "notes_on_the_results": {"warnings": ["Alone, the slab of AlAs has states deep in its gap, as a face that isn't fully reconstructed does. Its bare levels, the dipole and the work may therefore be far from a real surface's, and so may the line-up where the crystals hardly bond.", "The joined cell has rearranged, moving an atom of As in AlAs by 1.5 Å, and another search could end elsewhere.", "Alone, the slab of AlAs has rearranged, moving an atom of As by 2.4 Å. Its bare levels are that slab's, and the work is measured against it."]}, "run_times": ["structure search with the learned potential PET-MAD and D3 (110 atoms): 174 s on 16 vCPUs (AMD EPYC).", "r²SCAN+rVV10 potentials and edges of a bulk crystal in our DFT code (2 atoms): 4 s on 16 vCPUs (AMD EPYC).", "HSE06 band edges of a bulk crystal in our DFT code (2 atoms): 6 s on 16 vCPUs (AMD EPYC).", "r²SCAN+rVV10 relaxation of a slab in our DFT code, 5 runs (54 to 110 atoms): 31 to 234 s each on 16 vCPUs (AMD EPYC).", "r²SCAN+rVV10 single point of a slab in our DFT code, 2 runs (110 atoms): 243 to 284 s each on 60 vCPUs (AMD EPYC).", "r²SCAN+rVV10 single point of a slab in our DFT code, 3 runs (54 to 56 atoms): 70 to 163 s each on 16 vCPUs (AMD EPYC)."]}